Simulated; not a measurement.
{"series": "Selective deposition: CoCp(CO)₂ [dicarbonyl(cyclopentadienyl)cobalt] on a layer of each inhibitor on amorphous SiO₂ with 4.1 OH per nm²", "what_changes": "the inhibitor", "about": "These values are gathered from the members' own records, and the series may have further members that aren't given here. A pair of members is compared in the methods that have both. The methods disagree on it if two put it in opposite orders, each by more than any stated margin, and it's otherwise too close to tell if one is within that margin. Signs are counted likewise. A percentage is null where the mean size is within the margin. Agreement between methods doesn't show that they're right.", "quantities": [{"quantity": "the whole precursor's adsorption energy on the full layer, in eV", "methods_and_checks": ["Plane-wave PAW DFT on slabs in the DFT code. Learned potentials proposed the structures, r²SCAN+rVV10 converged them, and any other method is a single point on those. Energies have no zero-point terms. Each member has the fastest of its searched reactions, by transition-state theory at 250 °C and 10 Pa, so the sort can change along the series. A product can fall back until its by-product leaves, or until a further step uses it up, which is assumed to take a second. An H atom that splits off an arriving molecule on a metal is assumed not to return. The layer is one packing in a small periodic cell, on an ideal slab, and a missing molecule repeats in every cell. A real layer has a range of gaps, and boundaries and dirt, and can spread aside to make room. A co-reactant can also change it, as by hydrolysing a silane's remaining ligands. So these numbers don't say whether a real film grows. No barrier in a layer has been checked against a measurement. Forty cases on layers were searched again, from another seed and with twice the effort. In r²SCAN+rVV10, 76 bound states moved by 0.06 eV on average (5% of the binding), and three were lower by 0.2 to 0.9 eV. 126 reactions' tops moved by 0.15 eV (13% of their mean distance from the gas's level): 12 were lower by 0.2 to 1.3 eV, and 14 higher by 0.2 to 1.0. So the fastest rate at 250 °C moved over a hundredfold on 17 of 75 faces. Both searches share their potentials and their rules for sites, and can miss the same path. These are calculated steps on ideal slabs, and no forecast of whether or where a film grows, even where the methods agree. A rule that we built on such steps called 22 of 50 published cases of selective deposition rightly (44%), where always saying “no selectivity” gets 25."], "members": [{"member": "AcOH [acetic acid]", "r²SCAN+rVV10": -0.69, "rev-vdW-DF2": -0.56, "optB88-vdW": -0.82, "HSE06-D3(BJ)": -0.66, "ωB97M-V": -0.72}, {"member": "SiMe₂(NMe₂)₂ [bis(dimethylamino)dimethylsilane]", "r²SCAN+rVV10": -0.66, "rev-vdW-DF2": -0.6, "optB88-vdW": -0.85, "HSE06-D3(BJ)": -0.66}, {"member": "SiMe₃(NMe₂) [(dimethylamino)trimethylsilane]", "r²SCAN+rVV10": -0.54, "rev-vdW-DF2": -0.46, "optB88-vdW": -0.71, "HSE06-D3(BJ)": -0.54, "ωB97M-V": -0.62}], "agreement": {"margin": 0.1, "all methods": {"on_each_member's_sign": {"agree": 3, "disagree": 0}, "on_each_pair's_order": {"agree": 1, "disagree": 0, "too_close_to_tell": 2}}, "rev-vdW-DF2 against r²SCAN+rVV10": {"on_each_member's_sign": {"agree": 3, "disagree": 0}, "on_each_pair's_order": {"agree": 1, "disagree": 0, "too_close_to_tell": 2}, "mean_difference": 0.09, "mean_absolute_difference_as_percent_of_the_mean_size": 14.3, "mean_absolute_difference_in_changes_between_members_as_percent_of_their_mean_size": null}, "optB88-vdW against r²SCAN+rVV10": {"on_each_member's_sign": {"agree": 3, "disagree": 0}, "on_each_pair's_order": {"agree": 2, "disagree": 0, "too_close_to_tell": 1}, "mean_difference": -0.163, "mean_absolute_difference_as_percent_of_the_mean_size": 25.9, "mean_absolute_difference_in_changes_between_members_as_percent_of_their_mean_size": null}, "HSE06-D3(BJ) against r²SCAN+rVV10": {"on_each_member's_sign": {"agree": 3, "disagree": 0}, "on_each_pair's_order": {"agree": 2, "disagree": 0, "too_close_to_tell": 1}, "mean_difference": 0.01, "mean_absolute_difference_as_percent_of_the_mean_size": 1.6, "mean_absolute_difference_in_changes_between_members_as_percent_of_their_mean_size": null}, "ωB97M-V against r²SCAN+rVV10": {"on_each_member's_sign": {"agree": 2, "disagree": 0}, "on_each_pair's_order": {"agree": 0, "disagree": 0, "too_close_to_tell": 1}, "mean_difference": -0.055, "mean_absolute_difference_as_percent_of_the_mean_size": 8.9, "mean_absolute_difference_in_changes_between_members_as_percent_of_their_mean_size": 33.3}}}, {"quantity": "the energy of the fastest reaction's top on the full layer, from the reactants, in eV", "methods_and_checks": ["Plane-wave PAW DFT on slabs in the DFT code. Learned potentials proposed the structures, r²SCAN+rVV10 converged them, and any other method is a single point on those. Energies have no zero-point terms. Each member has the fastest of its searched reactions, by transition-state theory at 250 °C and 10 Pa, so the sort can change along the series. A product can fall back until its by-product leaves, or until a further step uses it up, which is assumed to take a second. An H atom that splits off an arriving molecule on a metal is assumed not to return. The layer is one packing in a small periodic cell, on an ideal slab, and a missing molecule repeats in every cell. A real layer has a range of gaps, and boundaries and dirt, and can spread aside to make room. A co-reactant can also change it, as by hydrolysing a silane's remaining ligands. So these numbers don't say whether a real film grows. No barrier in a layer has been checked against a measurement. Forty cases on layers were searched again, from another seed and with twice the effort. In r²SCAN+rVV10, 76 bound states moved by 0.06 eV on average (5% of the binding), and three were lower by 0.2 to 0.9 eV. 126 reactions' tops moved by 0.15 eV (13% of their mean distance from the gas's level): 12 were lower by 0.2 to 1.3 eV, and 14 higher by 0.2 to 1.0. So the fastest rate at 250 °C moved over a hundredfold on 17 of 75 faces. Both searches share their potentials and their rules for sites, and can miss the same path. These are calculated steps on ideal slabs, and no forecast of whether or where a film grows, even where the methods agree. A rule that we built on such steps called 22 of 50 published cases of selective deposition rightly (44%), where always saying “no selectivity” gets 25."], "members": [{"member": "AcOH [acetic acid]", "note": "[C₂H₃O₂]* + CoCp(CO)₂ → [C₂H₃O₂]Co(C₅H₅)(CO)* + CO, where the inhibitor's group is in square brackets.", "r²SCAN+rVV10": 1.26, "rev-vdW-DF2": 1.38, "optB88-vdW": 1.09, "HSE06-D3(BJ)": 1.16, "ωB97M-V": 0.98}, {"member": "SiMe₂(NMe₂)₂ [bis(dimethylamino)dimethylsilane]", "note": "[C₄H₁₂NSi]* + CoCp(CO)₂ → [C₄H₁₂NSi]Co(C₅H₅)(CO)* + CO, where the inhibitor's group is in square brackets.", "r²SCAN+rVV10": 1.43, "rev-vdW-DF2": 1.59, "optB88-vdW": 1.31, "HSE06-D3(BJ)": 1.46}], "agreement": {"margin": 0.1, "all methods": {"on_each_member's_sign": {"agree": 2, "disagree": 0}, "on_each_pair's_order": {"agree": 1, "disagree": 0}}, "rev-vdW-DF2 against r²SCAN+rVV10": {"on_each_member's_sign": {"agree": 2, "disagree": 0}, "on_each_pair's_order": {"agree": 1, "disagree": 0}, "mean_difference": 0.14, "mean_absolute_difference_as_percent_of_the_mean_size": 10.4, "mean_absolute_difference_in_changes_between_members_as_percent_of_their_mean_size": 23.5}, "optB88-vdW against r²SCAN+rVV10": {"on_each_member's_sign": {"agree": 2, "disagree": 0}, "on_each_pair's_order": {"agree": 1, "disagree": 0}, "mean_difference": -0.145, "mean_absolute_difference_as_percent_of_the_mean_size": 10.8, "mean_absolute_difference_in_changes_between_members_as_percent_of_their_mean_size": 29.4}, "HSE06-D3(BJ) against r²SCAN+rVV10": {"on_each_member's_sign": {"agree": 2, "disagree": 0}, "on_each_pair's_order": {"agree": 1, "disagree": 0}, "mean_difference": -0.035, "mean_absolute_difference_as_percent_of_the_mean_size": 4.8, "mean_absolute_difference_in_changes_between_members_as_percent_of_their_mean_size": 76.5}}}, {"quantity": "the whole precursor's adsorption energy on the layer with one molecule missing, in eV", "methods_and_checks": ["Plane-wave PAW DFT on slabs in the DFT code. Learned potentials proposed the structures, r²SCAN+rVV10 converged them, and any other method is a single point on those. Energies have no zero-point terms. Each member has the fastest of its searched reactions, by transition-state theory at 250 °C and 10 Pa, so the sort can change along the series. A product can fall back until its by-product leaves, or until a further step uses it up, which is assumed to take a second. An H atom that splits off an arriving molecule on a metal is assumed not to return. The layer is one packing in a small periodic cell, on an ideal slab, and a missing molecule repeats in every cell. A real layer has a range of gaps, and boundaries and dirt, and can spread aside to make room. A co-reactant can also change it, as by hydrolysing a silane's remaining ligands. So these numbers don't say whether a real film grows. No barrier in a layer has been checked against a measurement. Forty cases on layers were searched again, from another seed and with twice the effort. In r²SCAN+rVV10, 76 bound states moved by 0.06 eV on average (5% of the binding), and three were lower by 0.2 to 0.9 eV. 126 reactions' tops moved by 0.15 eV (13% of their mean distance from the gas's level): 12 were lower by 0.2 to 1.3 eV, and 14 higher by 0.2 to 1.0. So the fastest rate at 250 °C moved over a hundredfold on 17 of 75 faces. Both searches share their potentials and their rules for sites, and can miss the same path. These are calculated steps on ideal slabs, and no forecast of whether or where a film grows, even where the methods agree. A rule that we built on such steps called 22 of 50 published cases of selective deposition rightly (44%), where always saying “no selectivity” gets 25."], "members": [{"member": "AcOH [acetic acid]", "r²SCAN+rVV10": -0.69, "rev-vdW-DF2": -0.61, "optB88-vdW": -0.81, "HSE06-D3(BJ)": -0.68}, {"member": "SiMe₂(NMe₂)₂ [bis(dimethylamino)dimethylsilane]", "r²SCAN+rVV10": -0.67, "rev-vdW-DF2": -0.59, "optB88-vdW": -0.87, "HSE06-D3(BJ)": -0.69, "ωB97M-V": -0.72}, {"member": "SiMe₃(NMe₂) [(dimethylamino)trimethylsilane]", "r²SCAN+rVV10": -0.64, "rev-vdW-DF2": -0.59, "optB88-vdW": -0.84, "HSE06-D3(BJ)": -0.68, "ωB97M-V": -0.69}], "agreement": {"margin": 0.1, "all methods": {"on_each_member's_sign": {"agree": 3, "disagree": 0}, "on_each_pair's_order": {"agree": 0, "disagree": 0, "too_close_to_tell": 3}}, "rev-vdW-DF2 against r²SCAN+rVV10": {"on_each_member's_sign": {"agree": 3, "disagree": 0}, "on_each_pair's_order": {"agree": 0, "disagree": 0, "too_close_to_tell": 3}, "mean_difference": 0.07, "mean_absolute_difference_as_percent_of_the_mean_size": 10.5, "mean_absolute_difference_in_changes_between_members_as_percent_of_their_mean_size": null}, "optB88-vdW against r²SCAN+rVV10": {"on_each_member's_sign": {"agree": 3, "disagree": 0}, "on_each_pair's_order": {"agree": 0, "disagree": 0, "too_close_to_tell": 3}, "mean_difference": -0.173, "mean_absolute_difference_as_percent_of_the_mean_size": 26.0, "mean_absolute_difference_in_changes_between_members_as_percent_of_their_mean_size": null}, "HSE06-D3(BJ) against r²SCAN+rVV10": {"on_each_member's_sign": {"agree": 3, "disagree": 0}, "on_each_pair's_order": {"agree": 0, "disagree": 0, "too_close_to_tell": 3}, "mean_difference": -0.0167, "mean_absolute_difference_as_percent_of_the_mean_size": 3.5, "mean_absolute_difference_in_changes_between_members_as_percent_of_their_mean_size": null}, "ωB97M-V against r²SCAN+rVV10": {"on_each_member's_sign": {"agree": 2, "disagree": 0}, "on_each_pair's_order": {"agree": 0, "disagree": 0, "too_close_to_tell": 1}, "mean_difference": -0.05, "mean_absolute_difference_as_percent_of_the_mean_size": 7.6, "mean_absolute_difference_in_changes_between_members_as_percent_of_their_mean_size": null}}}, {"quantity": "the energy of the fastest reaction's top on the layer with one molecule missing, from the reactants, in eV", "methods_and_checks": ["Plane-wave PAW DFT on slabs in the DFT code. Learned potentials proposed the structures, r²SCAN+rVV10 converged them, and any other method is a single point on those. Energies have no zero-point terms. Each member has the fastest of its searched reactions, by transition-state theory at 250 °C and 10 Pa, so the sort can change along the series. A product can fall back until its by-product leaves, or until a further step uses it up, which is assumed to take a second. An H atom that splits off an arriving molecule on a metal is assumed not to return. The layer is one packing in a small periodic cell, on an ideal slab, and a missing molecule repeats in every cell. A real layer has a range of gaps, and boundaries and dirt, and can spread aside to make room. A co-reactant can also change it, as by hydrolysing a silane's remaining ligands. So these numbers don't say whether a real film grows. No barrier in a layer has been checked against a measurement. Forty cases on layers were searched again, from another seed and with twice the effort. In r²SCAN+rVV10, 76 bound states moved by 0.06 eV on average (5% of the binding), and three were lower by 0.2 to 0.9 eV. 126 reactions' tops moved by 0.15 eV (13% of their mean distance from the gas's level): 12 were lower by 0.2 to 1.3 eV, and 14 higher by 0.2 to 1.0. So the fastest rate at 250 °C moved over a hundredfold on 17 of 75 faces. Both searches share their potentials and their rules for sites, and can miss the same path. These are calculated steps on ideal slabs, and no forecast of whether or where a film grows, even where the methods agree. A rule that we built on such steps called 22 of 50 published cases of selective deposition rightly (44%), where always saying “no selectivity” gets 25."], "members": [{"member": "AcOH [acetic acid]", "note": "[C₂H₃O₂]* + CoCp(CO)₂ → [C₂H₃O₂]Co(C₅H₅)(CO)* + CO, where the inhibitor's group is in square brackets.", "r²SCAN+rVV10": 1.24, "rev-vdW-DF2": 1.38, "optB88-vdW": 1.06, "HSE06-D3(BJ)": 1.02}, {"member": "SiMe₂(NMe₂)₂ [bis(dimethylamino)dimethylsilane]", "note": "[C₄H₁₂NSi]* + CoCp(CO)₂ → [C₄H₁₂NSi]Co(C₅H₅)(CO)* + CO, where the inhibitor's group is in square brackets.", "r²SCAN+rVV10": 1.25, "rev-vdW-DF2": 1.36, "optB88-vdW": 1.1, "HSE06-D3(BJ)": 1.16, "ωB97M-V": 0.89}, {"member": "SiMe₃(NMe₂) [(dimethylamino)trimethylsilane]", "note": "CoCp(CO)₂ → Co(C₅H₅)(CO)* + CO. Its top is a constrained structure, and no saddle.", "r²SCAN+rVV10": 1.51, "rev-vdW-DF2": 1.68, "optB88-vdW": 1.32, "HSE06-D3(BJ)": 1.14, "ωB97M-V": 0.84}], "agreement": {"margin": 0.1, "all methods": {"on_each_member's_sign": {"agree": 3, "disagree": 0}, "on_each_pair's_order": {"agree": 1, "disagree": 0, "too_close_to_tell": 2}}, "rev-vdW-DF2 against r²SCAN+rVV10": {"on_each_member's_sign": {"agree": 3, "disagree": 0}, "on_each_pair's_order": {"agree": 2, "disagree": 0, "too_close_to_tell": 1}, "mean_difference": 0.14, "mean_absolute_difference_as_percent_of_the_mean_size": 10.5, "mean_absolute_difference_in_changes_between_members_as_percent_of_their_mean_size": 22.2}, "optB88-vdW against r²SCAN+rVV10": {"on_each_member's_sign": {"agree": 3, "disagree": 0}, "on_each_pair's_order": {"agree": 2, "disagree": 0, "too_close_to_tell": 1}, "mean_difference": -0.173, "mean_absolute_difference_as_percent_of_the_mean_size": 13.0, "mean_absolute_difference_in_changes_between_members_as_percent_of_their_mean_size": 14.8}, "HSE06-D3(BJ) against r²SCAN+rVV10": {"on_each_member's_sign": {"agree": 3, "disagree": 0}, "on_each_pair's_order": {"agree": 1, "disagree": 0, "too_close_to_tell": 2}, "mean_difference": -0.227, "mean_absolute_difference_as_percent_of_the_mean_size": 17.0, "mean_absolute_difference_in_changes_between_members_as_percent_of_their_mean_size": 103.7}, "ωB97M-V against r²SCAN+rVV10": {"on_each_member's_sign": {"agree": 2, "disagree": 0}, "on_each_pair's_order": {"agree": 0, "disagree": 0, "too_close_to_tell": 1}, "mean_difference": -0.515, "mean_absolute_difference_as_percent_of_the_mean_size": 37.3, "mean_absolute_difference_in_changes_between_members_as_percent_of_their_mean_size": 119.2}}}]}